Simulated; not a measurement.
{"series": "Ordered monolayers: R–SO₃H → RSO₃* + H*; bare β-Ga₂O₃(010), rebuilt into ridges; 1.46 molecules per nm²", "what_changes": "the tail", "about": "These values are gathered from the members' own records, and the series may have further members that aren't given here. A pair of members is compared in the methods that have both. The methods disagree on it if two put it in opposite orders, each by more than any stated margin, and it's otherwise too close to tell if one is within that margin. Signs are counted likewise. A percentage is null where the mean size is within the margin. Agreement between methods doesn't show that they're right.", "quantities": [{"quantity": "the energy of the equation, per molecule, in eV", "methods_and_checks": ["Plane-wave PAW DFT in VASP 6.6.1, at 0 K with no vibrations. rev-vdW-DF2 relaxed the structures, and r²SCAN+rVV10, optB88-vdW and BEEF-vdW are single points on those. These calculations missed our marks against measured monolayers, as their changes of work function are off by 69 to 87%, mostly too negative, and their energies are unchecked. A second, harder search of 55 random layers found a packing over 0.1 eV lower for 3 of them, by up to 0.3 eV (16%). It moved their changes of work function, which depend strongly on the packing, by about 0.14 eV (12%) on average, and by up to 1.6 eV."], "members": [{"member": "R = butyl", "rev-vdW-DF2": -3.29, "r²SCAN+rVV10": -3.9, "optB88-vdW": -3.59, "BEEF-vdW": -2.66}, {"member": "R = phenyl", "rev-vdW-DF2": -3.15, "r²SCAN+rVV10": -3.72, "optB88-vdW": -3.44, "BEEF-vdW": -2.61}, {"member": "R = octyl", "note": "One of the face's Ga has moved by 1.1 Å under the layer, and the values include that change of the face.", "rev-vdW-DF2": -3.61, "r²SCAN+rVV10": -4.21, "optB88-vdW": -4.05, "BEEF-vdW": -2.94}, {"member": "R = 1H,1H,2H,2H-perfluorodecyl", "rev-vdW-DF2": -3.79, "r²SCAN+rVV10": -4.55, "optB88-vdW": -4.44, "BEEF-vdW": -3.32}, {"member": "R = dodecyl", "rev-vdW-DF2": -3.87, "r²SCAN+rVV10": -4.51, "optB88-vdW": -4.43, "BEEF-vdW": -3.12}, {"member": "R = octadecyl", "note": "One of the face's Ga has moved by 1.1 Å under the layer, and the values include that change of the face.", "rev-vdW-DF2": -4.27, "r²SCAN+rVV10": -4.92, "optB88-vdW": -5.01, "BEEF-vdW": -3.58}], "agreement": {"margin": 0.1, "all methods": {"on_each_member's_sign": {"agree": 6, "disagree": 0}, "on_each_pair's_order": {"agree": 13, "disagree": 0, "too_close_to_tell": 2}}, "r²SCAN+rVV10 against rev-vdW-DF2": {"on_each_member's_sign": {"agree": 6, "disagree": 0}, "on_each_pair's_order": {"agree": 14, "disagree": 0, "too_close_to_tell": 1}, "mean_difference": -0.638, "mean_absolute_difference_as_percent_of_the_mean_size": 17.4, "mean_absolute_difference_in_changes_between_members_as_percent_of_their_mean_size": 15.0}, "optB88-vdW against rev-vdW-DF2": {"on_each_member's_sign": {"agree": 6, "disagree": 0}, "on_each_pair's_order": {"agree": 14, "disagree": 0, "too_close_to_tell": 1}, "mean_difference": -0.497, "mean_absolute_difference_as_percent_of_the_mean_size": 13.6, "mean_absolute_difference_in_changes_between_members_as_percent_of_their_mean_size": 45.5}, "BEEF-vdW against rev-vdW-DF2": {"on_each_member's_sign": {"agree": 6, "disagree": 0}, "on_each_pair's_order": {"agree": 13, "disagree": 0, "too_close_to_tell": 2}, "mean_difference": 0.625, "mean_absolute_difference_as_percent_of_the_mean_size": 17.1, "mean_absolute_difference_in_changes_between_members_as_percent_of_their_mean_size": 25.1}}}, {"quantity": "the change of work function, in eV", "methods_and_checks": ["Plane-wave PAW DFT in VASP 6.6.1, at 0 K with no vibrations. rev-vdW-DF2 relaxed the structures, and r²SCAN+rVV10, optB88-vdW and BEEF-vdW are single points on those. These calculations missed our marks against measured monolayers, as their changes of work function are off by 69 to 87%, mostly too negative, and their energies are unchecked. A second, harder search of 55 random layers found a packing over 0.1 eV lower for 3 of them, by up to 0.3 eV (16%). It moved their changes of work function, which depend strongly on the packing, by about 0.14 eV (12%) on average, and by up to 1.6 eV."], "members": [{"member": "R = butyl", "rev-vdW-DF2": -2.16, "r²SCAN+rVV10": -2.23, "optB88-vdW": -2.17, "BEEF-vdW": -2.15}, {"member": "R = phenyl", "rev-vdW-DF2": -2.21, "r²SCAN+rVV10": -2.28, "optB88-vdW": -2.22, "BEEF-vdW": -2.2}, {"member": "R = octyl", "note": "One of the face's Ga has moved by 1.1 Å under the layer, and the values include that change of the face.", "rev-vdW-DF2": -1.66, "r²SCAN+rVV10": -1.69, "optB88-vdW": -1.66, "BEEF-vdW": -1.65}, {"member": "R = 1H,1H,2H,2H-perfluorodecyl", "rev-vdW-DF2": -1.52, "r²SCAN+rVV10": -1.58, "optB88-vdW": -1.53, "BEEF-vdW": -1.51}, {"member": "R = dodecyl", "rev-vdW-DF2": -2.18, "r²SCAN+rVV10": -2.25, "optB88-vdW": -2.19, "BEEF-vdW": -2.16}, {"member": "R = octadecyl", "note": "One of the face's Ga has moved by 1.1 Å under the layer, and the values include that change of the face.", "rev-vdW-DF2": -2.14, "r²SCAN+rVV10": -2.2, "optB88-vdW": -2.15, "BEEF-vdW": -2.13}], "agreement": {"margin": 0.3, "all methods": {"on_each_member's_sign": {"agree": 6, "disagree": 0}, "on_each_pair's_order": {"agree": 8, "disagree": 0, "too_close_to_tell": 7}}, "r²SCAN+rVV10 against rev-vdW-DF2": {"on_each_member's_sign": {"agree": 6, "disagree": 0}, "on_each_pair's_order": {"agree": 8, "disagree": 0, "too_close_to_tell": 7}, "mean_difference": -0.06, "mean_absolute_difference_as_percent_of_the_mean_size": 3.0, "mean_absolute_difference_in_changes_between_members_as_percent_of_their_mean_size": 4.8}, "optB88-vdW against rev-vdW-DF2": {"on_each_member's_sign": {"agree": 6, "disagree": 0}, "on_each_pair's_order": {"agree": 8, "disagree": 0, "too_close_to_tell": 7}, "mean_difference": -0.00833, "mean_absolute_difference_as_percent_of_the_mean_size": 0.4, "mean_absolute_difference_in_changes_between_members_as_percent_of_their_mean_size": 1.0}, "BEEF-vdW against rev-vdW-DF2": {"on_each_member's_sign": {"agree": 6, "disagree": 0}, "on_each_pair's_order": {"agree": 8, "disagree": 0, "too_close_to_tell": 7}, "mean_difference": 0.0117, "mean_absolute_difference_as_percent_of_the_mean_size": 0.6, "mean_absolute_difference_in_changes_between_members_as_percent_of_their_mean_size": 1.0}}}]}